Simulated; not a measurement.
{"reaction": "Ta(NH2)2Br3 + NH3 → Ta(NH2)3Br2 + HBr", "what": "Protolysis in the gas: the NH2 of NH3 takes the place of Br on Ta, and that leaves with its H.", "about": "One reaction of two uncharged molecules in the gas. The first is a precursor for atomic layer or chemical vapour deposition, a fragment of one or the product of its earlier exchanges, and the other a co-reactant, etchant, by-product or radical that it may meet. Such reactions run where doses overlap, and are only analogues of those on a surface. The reaction was listed by rule, so the same pair may react faster in another way, and its molecules may never have been made. Each is taken as a monomer, though some, such as BH3 and many of Al's, dimerise. Formulas show which atoms are joined, and no multiple bonds.", "method": {"program": "PySCF 2.15.1, in Gaussian basis sets with density fitting. Elements beyond Kr have scalar-relativistic core potentials, and lighter ones no relativity.", "search": "The learned potential OrbMol-v2 searched each molecule's shapes, conformers and spins. It sought the path from random guesses with the bonds half made, and by drawing the free molecules together, and followed each saddle down on both sides. Isomers of one complex are taken to interconvert freely.", "structures": "The lowest few forms of each molecule and the lowest path's saddles were relaxed in ωB97X-D3(BJ), in def2-TZVP with def2-SVP on C and H. So were that path's intermediates, and the reactants' complex and the deepest one where the potential binds them by over 34 kJ/mol, in one whole spin. That functional also gave the harmonic vibrations (by finite differences), the dipoles, the Mayer bond orders and the Hirshfeld charges, whose free atoms are spherical, spin-restricted Hartree–Fock ones.", "energies": "Single points on those structures in def2-TZVPD, with no counterpoise correction. ωB97M-V is the main method, and each molecule has the spin that is lowest in it. Open shells are unrestricted, and so is a singlet saddle, pair's complex or molecule with a partly filled d shell, where ωB97X-D3(BJ) finds that lower. Those states were tested for stability only in that functional, from which the others start. The d⁰ molecules of Cr, Ru and Os were tested too, unless a doubt says otherwise, but are taken as open shells only where all four functionals prefer that by 8 kJ/mol or more, since exact exchange favours it. Other singlet molecules are restricted and untested. r²SCAN has no exact exchange, and usually puts barriers too low. Spin–orbit coupling is left out, but for the levels of free O, OH and halogen atoms, which are from separate first-order PBE0 runs in our DFT code.", "CCSD(T)": "On restricted Hartree–Fock orbitals with a frozen core, in def2-TZVPP, plus MP2's change on going to def2-QZVPP. It isn't extrapolated to a complete basis. Transition metals' outer s and p shells, and the d shells of Ga to Br and In to I, are correlated in these valence bases with no counterpoise correction, which overbinds their saddles and complexes (by up to 26 kJ/mol, or 39%, in a few tests in MP2).", "thermal_terms": "Ideal gases at 1 bar, of rigid rotors with unscaled harmonic vibrations, each in one conformer. The entropy of modes under about 100 cm⁻¹ is damped by Grimme's formula. All the methods share these terms.", "rates": "Transition-state theory from the free reactants over each saddle, with Eckart's tunnelling. That is in series with their meeting, as hard spheres 5 Å across, and with the products' parting, by detailed balance with such a meeting (or for a single product, with its falling apart at kT/h). They're forward rates, in the limit of high pressure, with any complex in a steady state. An error of 10 kJ/mol changes one eightfold at 300 °C. The shared entropies' error can be tenfold too, and isn't in the spread."}, "known_errors": ["Against measurements on small molecules, ωB97M-V missed three of our five marks. Its reaction enthalpies are off by 7 kJ/mol on average (8%) in 27 cases with no transition metal, which passed, and by 20 (24%) in 14 with one, which missed. Its 16 rates of abstraction are off threefold on average, which passed. Its 12 other rates are off twentyfold, and their changes between like cases by 106%, which missed. The worst are its only two of transition metals: Ti(NMe2)4 with NH3 is ten million times too slow, for no known reason, and Fe(CO)4 with H2, which changes spin, 20,000 times too fast. Its 20 activation energies are off by 7 kJ/mol (42%), which missed. In that order CCSD(T), which lacks that Ti case, is off by 6%, 16%, elevenfold, eightfold and 21%. Four more cases have no calculated rate. Nearly all the rates are of silanes and germanes, and none is of Mo, W, Ru, Rh or Ir, nor of an exchange between centres, a silylation, an addition to an oxo or a transfer of O.", "In 47 random cases with a rate, most of them small, a separate search from other random starts gave one over ten times higher in 1 (2%), by 300,000 times, and over ten times lower in 2.", "DFT refines only the potential's lowest saddle for a stage, unless that fails. "], "molecules": {"Ta(NH2)2Br3": {"spin": "singlet", "reacting_bonds": ["Ta–Br 2.48 Å, order 1.03"], "charges_e": ["Ta +0.61"], "dipole_D": 2.57, "symmetry_number": 2}, "NH3": {"spin": "singlet", "reacting_bonds": ["H–N 1.01 Å, order 1.00"], "dipole_D": 1.7, "symmetry_number": 3}, "Ta(NH2)3Br2": {"spin": "singlet", "reacting_bonds": ["Ta–N 1.99 Å, order 1.22"], "charges_e": ["Ta +0.68"], "dipole_D": 1.35, "symmetry_number": 2}, "HBr": {"spin": "singlet", "reacting_bonds": ["H–Br 1.42 Å, order 0.99"], "dipole_D": 0.95, "symmetry_number": 1}}, "reaction_enthalpy_at_298_K_kJ_mol": {"ωB97M-V": 46.5, "PW6B95-D3(BJ)": 56.5, "PBE0-D3(BJ)": 54.5, "r²SCAN-D4": 53.9, "CCSD(T)": 51.1, "range": "10.0 kJ/mol, 19% of their mean size", "signs": "agree"}, "of_which_zero_point_kJ_mol": -9.2, "reaction_entropy_at_298_K_J_mol_K": -3.0, "ωB97M-V_reaction_free_energy_at_1_bar_kJ_mol": {"100 °C": 47.3, "200 °C": 46.9, "300 °C": 46.2, "400 °C": 45.3}, "paths": [{"whole_spin": "singlet", "tries": 324, "path": "The lowest found. A lower one may exist.", "stages": [{"saddle_between": "the reactants' complex and the products' complex, by descents in DFT", "imaginary_mode_cm-1": "346i", "enthalpy_over_the_free_reactants_at_298_K_kJ_mol": {"ωB97M-V": 27.2, "PW6B95-D3(BJ)": 32.7, "PBE0-D3(BJ)": 16.5, "r²SCAN-D4": 15.6, "CCSD(T)": 29.3, "range": "17.1 kJ/mol, 70% of their mean size", "signs": "agree"}, "of_which_zero_point_kJ_mol": -5.6, "entropy_at_298_K_J_mol_K": -152.3, "parting": ["Ta–Br 3.96 Å, order 0.08", "H–N 1.50 Å, order 0.25"], "forming": ["Ta–N 2.08 Å, order 0.90", "H–Br 1.57 Å, order 0.71"], "charge_on_the_first_reactants_atoms_e": -0.04, "structure_Å": "Ta 0.00 0.00 0.00; Br 0.29 -3.81 -1.06; Br -2.34 -0.26 0.83; Br 2.47 0.33 0.07; N -0.20 1.94 0.26; H 0.59 2.58 0.31; H -1.05 2.37 0.57; N -0.24 -0.45 -1.85; H -0.16 -1.43 -2.13; H -0.44 0.16 -2.63; N 0.39 -1.69 1.15; H 1.31 -1.81 1.55; H 0.35 -2.75 0.10; H -0.31 -2.01 1.81"}], "lowest_complexes_found": [{"what": "the reactants' complex", "enthalpy_over_the_free_reactants_at_298_K_kJ_mol": {"ωB97M-V": -106.0, "PW6B95-D3(BJ)": -101.1, "PBE0-D3(BJ)": -103.5, "r²SCAN-D4": -100.5, "range": "5.5 kJ/mol, 5% of their mean size", "signs": "agree"}, "entropy_at_298_K_J_mol_K": -147.9, "parting": ["Ta–Br 2.52 Å, order 0.97", "H–N 1.02 Å, order 0.96"], "forming": ["Ta–N 2.35 Å, order 0.43", "H–Br 2.91 Å, order 0.00"], "charge_on_the_first_reactants_atoms_e": -0.24}]}], "rates": {"°C": [100, 200, 300, 400], "log10_rate_constant_cm3_per_molecule_and_s": {"ωB97M-V": [-18.2, -17.2, -16.6, -16.1], "PW6B95-D3(BJ)": [-19.0, -17.9, -17.1, -16.5], "PBE0-D3(BJ)": [-17.4, -16.2, -15.6, -15.3], "r²SCAN-D4": [-17.3, -16.1, -15.5, -15.2], "CCSD(T)": [-18.5, -17.5, -16.8, -16.2], "range": [1.7, 1.8, 1.6, 1.3]}, "ωB97M-V_log10_chance_per_collision": [-8.9, -8.0, -7.4, -6.9], "ωB97M-V_limited_at_300_°C_by": "a saddle", "ωB97M-V_tunnelling_factor_at_the_highest_saddle": [1.0, 1.0, 1.0, 1.0]}, "run_times": ["search over shapes, conformers and spins, with the learned potential OrbMol-v2, 4 runs (2 to 12 atoms): 12 to 55 s each on 4 vCPUs (AMD EPYC, Intel Xeon).", "ωB97X-D3(BJ) relaxations and vibrations, and single points in four functionals, in PySCF, 2 runs (10 to 12 atoms): 1,510 to 2,781 s each on 8 vCPUs (AMD EPYC).", "ωB97X-D3(BJ) relaxations and vibrations, and single points in four functionals, in PySCF, 2 runs (2 to 4 atoms): 10 to 16 s each on 4 vCPUs (AMD EPYC).", "search for a reaction's path, with the learned potential OrbMol-v2, 2 runs (14 atoms): 396 to 880 s each on 16 vCPUs (AMD EPYC, Intel Xeon).", "ωB97X-D3(BJ) saddle search and vibrations, and single points in four functionals, in PySCF (14 atoms): 5,025 s on 16 vCPUs (AMD EPYC).", "ωB97X-D3(BJ) relaxation of a complex, its vibrations, and single points in four functionals, in PySCF (14 atoms): 904 s on 16 vCPUs (AMD EPYC).", "CCSD(T) in a triple-zeta basis, and MP2 in that and a quadruple-zeta one, in PySCF, 3 runs (10 to 14 atoms): 1,964 to 6,369 s each on 32 vCPUs (AMD EPYC, Intel Xeon).", "CCSD(T) in a triple-zeta basis, and MP2 in that and a quadruple-zeta one, in PySCF, 2 runs (2 to 4 atoms): 6 to 8 s each on 4 vCPUs (AMD EPYC)."]}